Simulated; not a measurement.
{"subject": "Diffusion of Si in place of Ti, with one Ti vacancy, along the Σ3 (111)[1-10] symmetric tilt boundary of TiN (rock salt)", "series": ["Vacancies, alone or with a guest, diffusing along the Σ3 (111)[1-10] symmetric tilt boundary of TiN (rock salt), in which the moving element changes", "Diffusion of Si in place of Ti, with one Ti vacancy, along grain boundaries of TiN (rock salt), in which the boundary changes"], "method": "Plane-wave PAW r²SCAN, at a cutoff of 510 eV, with no spin–orbit coupling, zero-point energy, tunnelling or entropy. The periodic cell has 180 sites and one defect, 9.0 Å from its images. Its size is fixed, as are the atoms at its second boundary, 12.3 Å away. The perfect crystal's cell has 128 sites, and meshes that are about as dense. A learned potential proposed the defect's forms and the hops between them, some of several atoms at once, within about 4.5 Å of the boundary. An optimiser of ours then relaxed on r²SCAN's forces the forms that might be lowest, and the forms and saddles of the lowest routes, aiming at 0.03 eV/Å, on 6 k-points and with a Gaussian smearing of 0.25 eV. Those runs had no spin. For some lesser hop it found only a path that stays under the route's top, and no saddle. Each relaxed hop was traced from end to end, in steps that move no atom by more than about 1 Å, so a short one may have no points but its ends and its top. No frequencies were calculated. Each energy is a single point on 34 k-points, with a search for lower electronic states, extrapolated from a smearing of 0.15 eV. There the program solves a few k-points and interpolates to the rest, and the search's trials take a coarser mesh. The other methods are such single points on r²SCAN's deciding structures, on 34 k-points, scaled to their own volume of TiN: PBEsol (480 eV, lengths × 0.9931) and RPBE (480 eV, lengths × 1.01). Lengths, charges and moments are r²SCAN's. A route is a chain of hops that carries Si on without end, at least partly along the named direction, and its migration barrier is its highest point over that defect's lowest form. A guest and its vacancy or extra atom travel together, within about half the cell's width, so routes on which they part are left out. Of the host's atoms only Ti was sent from site to site, so forms and routes with antisites weren't sought, though any that turned up count. They could raise or lower the barrier. Each migration barrier counts from the lowest state in its own cell, so where the boundary binds the mover it can have a higher one than the crystal and still carry more.", "known_errors": "In random cases without a gap, a second search, twice as hard and on another potential, changed the easiest direction's value by 0.03 eV on average (2% of the mean value), and by over 0.1 eV in 4 of 32, and the other direction's by 0.02 eV on average (1% of the mean value), and by over 0.1 eV in 3 of 32. In tests, mostly of metals' grain boundaries, a new search in a cell of about twice the area changed the easiest direction's value by 0.15 eV on average (8% of the mean value), and by over 0.1 eV in 7 of 12, and the other direction's by 0.13 eV on average (6% of the mean value), and by over 0.1 eV in 3 of 11. One ordered boundary or interface at 0 K isn't a real one, which is more disordered and has many routes.", "lab_check": "Too few measurements could be compared to pass or fail our migration barriers in conducting compounds. The mean error of r²SCAN was 1.56 eV for 3 loosely measured activation energies of guests in films of TiN (205% of their size, with all of ours too high). Such measurements disagree widely, and a film may have open gaps between its grains.", "clean_boundary": {"method": "r²SCAN", "crystal": "rock salt", "sigma": 3, "disorientation_deg": 60.0, "energy_J_m2": 0.437, "excess_volume_A": 0.09, "roomiest_hole_radius_A": 1.84, "roomiest_hole_radius_in_the_bulk_A": 1.83, "repeat_in_coincidence_cells": 1, "found_by": "A search of 1,149 trials on interatomic potentials, ranked by the learned PET-MAD, varied the grains' slide, the boundary's number of atoms and its repeat, at the crystal's composition. r²SCAN relaxed the lowest candidates, and this is the lowest of those that ended soundly, or the simplest that ties with it."}, "in_the_perfect_crystal": [{"defect": "Si in place of Ti, with one Ti vacancy", "searched": {"PET-MAD": {"starts": 20, "forms": 7, "paths": 37}, "r²SCAN": {"forms": 3, "paths": 2}}, "forms": [{"form": "A", "Si": {"neighbours_A": {"N": [1.85, 1.93, 1.97, 1.98, 1.98, 1.98]}, "next_atom_beyond_those_A": 3.0, "Voronoi_volume_A3": 7.4, "from_the_nearest_Ti_site_A": 0.01, "Bader_charge_e": 3.08}, "emptiest_Ti_site_before_it_was_emptied": {"neighbours_A": {"N": [2.12, 2.12, 2.12, 2.12, 2.12, 2.12]}, "next_atom_beyond_those_A": 2.99, "Voronoi_volume_A3": 9.5}, "nearest_atom_to_that_site_now_A": 2.16, "Si_to_that_A": 4.23, "over_the_lowest_form_eV": {"r²SCAN": 0.0}}, {"form": "B", "Si": {"neighbours_A": {"N": [1.86, 1.86, 1.95, 1.95, 2.11, 2.14]}, "next_atom_beyond_those_A": 2.9, "Voronoi_volume_A3": 7.7, "from_the_nearest_Ti_site_A": 0.18, "Bader_charge_e": 3.04}, "emptiest_Ti_site_before_it_was_emptied": {"neighbours_A": {"N": [2.12, 2.12, 2.12, 2.12, 2.12, 2.12]}, "next_atom_beyond_those_A": 2.99, "Voronoi_volume_A3": 9.5}, "nearest_atom_to_that_site_now_A": 2.17, "Si_to_that_A": 2.82, "over_the_lowest_form_eV": {"r²SCAN": 0.41}}], "main_hops": [{"hop": 1, "between_forms": ["B", "B"], "atoms_that_move_A": [["Ti", 2.9]], "Ti_at_the_top": {"neighbours_A": {"N": [1.83, 1.94, 2.07, 2.07]}, "next_atom_beyond_those_A": 2.4, "Voronoi_volume_A3": 10.8, "Bader_charge_e": 1.82}, "top_over_its_two_ends_eV": {"r²SCAN": [3.29, 3.29]}, "top_over_the_lowest_form_eV": {"r²SCAN": 3.7}}], "lowest_route_in_any_direction": {"hops_in_a_repeat": 5, "repeat_A": 3.0, "highest_hop": 1, "migration_barrier_eV": {"r²SCAN": 3.7, "PBEsol": 3.97, "RPBE": 3.32}}}], "at_the_boundary": [{"defect": "Si in place of Ti, with one Ti vacancy", "searched": {"PET-MAD": {"starts": 46, "forms": 21, "paths": 197}, "r²SCAN": {"forms": 5, "paths": 3}}, "forms": [{"form": "A", "Si": {"height_A": 2.46, "neighbours_A": {"N": [1.91, 1.91, 1.91, 1.99, 2.0, 2.0]}, "next_atom_beyond_those_A": 3.0, "Voronoi_volume_A3": 7.4, "from_the_nearest_Ti_site_A": 0.02, "Bader_charge_e": 3.07}, "emptiest_Ti_site_before_it_was_emptied": {"height_A": 2.48, "neighbours_A": {"N": [2.1, 2.1, 2.1, 2.12, 2.12, 2.12]}, "next_atom_beyond_those_A": 2.99, "Voronoi_volume_A3": 9.3}, "nearest_atom_to_that_site_now_A": 2.15, "Si_to_that_A": 5.18, "over_the_lowest_form_eV": {"r²SCAN": 0.0}}, {"form": "B", "Si": {"height_A": 2.53, "neighbours_A": {"N": [1.95, 1.95, 1.95, 1.95, 1.95, 1.95]}, "next_atom_beyond_those_A": 3.0, "Voronoi_volume_A3": 7.4, "from_the_nearest_Ti_site_A": 0.05, "Bader_charge_e": 3.08}, "emptiest_Ti_site_before_it_was_emptied": {"height_A": 2.48, "neighbours_A": {"N": [2.1, 2.1, 2.1, 2.12, 2.12, 2.12]}, "next_atom_beyond_those_A": 2.99, "Voronoi_volume_A3": 9.3}, "nearest_atom_to_that_site_now_A": 2.14, "Si_to_that_A": 5.18, "over_the_lowest_form_eV": {"r²SCAN": 0.04}}, {"form": "C", "Si": {"height_A": 2.47, "neighbours_A": {"N": [1.85, 1.9, 1.92, 1.97, 1.99, 2.15]}, "next_atom_beyond_those_A": 2.89, "Voronoi_volume_A3": 7.6, "from_the_nearest_Ti_site_A": 0.13, "Bader_charge_e": 3.07}, "emptiest_Ti_site_before_it_was_emptied": {"height_A": 2.48, "neighbours_A": {"N": [2.1, 2.1, 2.1, 2.12, 2.12, 2.12]}, "next_atom_beyond_those_A": 2.99, "Voronoi_volume_A3": 9.3}, "nearest_atom_to_that_site_now_A": 2.15, "Si_to_that_A": 2.86, "over_the_lowest_form_eV": {"r²SCAN": 0.08}}], "main_hops": [{"hop": 1, "between_forms": ["C", "C"], "atoms_that_move_A": [["Si", 2.73]], "Si_at_the_top": {"height_A": 2.83, "neighbours_A": {"N": [1.66, 1.67, 1.79]}, "next_atom_beyond_those_A": 2.16, "Voronoi_volume_A3": 9.1, "Bader_charge_e": 3.03}, "top_over_its_two_ends_eV": {"r²SCAN": [1.51, 1.51]}, "top_over_the_lowest_form_eV": {"r²SCAN": 1.59}}, {"hop": 2, "between_forms": ["C", "C"], "atoms_that_move_A": [["Ti", 2.87]], "Ti_at_the_top": {"height_A": 2.72, "neighbours_A": {"N": [1.82, 1.92, 2.05, 2.05]}, "next_atom_beyond_those_A": 2.46, "Voronoi_volume_A3": 10.7, "Bader_charge_e": 1.87}, "top_over_its_two_ends_eV": {"r²SCAN": [3.45, 3.45]}, "top_over_the_lowest_form_eV": {"r²SCAN": 3.53}}], "lowest_route_along_[1-10]": {"hops_in_a_repeat": 4, "repeat_A": {"[1-10]": 1.5, "[11-2]": 2.59}, "highest_hop": 2, "migration_barrier_eV": {"r²SCAN": 3.53, "PBEsol": 3.76, "RPBE": 3.16}}, "lowest_route_along_[11-2]": {"hops_in_a_repeat": 4, "repeat_A": {"[1-10]": 1.5, "[11-2]": 2.59}, "highest_hop": 2, "migration_barrier_eV": {"r²SCAN": 3.53, "PBEsol": 3.76, "RPBE": 3.16}}}], "result": {"in the perfect crystal": {"migration_barrier_eV": {"r²SCAN": 3.7, "PBEsol": 3.97, "RPBE": 3.32}}, "along [1-10]": {"migration_barrier_eV": {"r²SCAN": 3.53, "PBEsol": 3.76, "RPBE": 3.16}}, "along [11-2]": {"migration_barrier_eV": {"r²SCAN": 3.53, "PBEsol": 3.76, "RPBE": 3.16}}, "segregation_energy_eV_negative_if_bound": {"r²SCAN": 0.13, "PBEsol": 0.07, "RPBE": 0.11}, "easiest_top_over_the_lowest_state_in_the_perfect_crystal_eV": {"r²SCAN": 3.66, "PBEsol": 3.83, "RPBE": 3.27}, "easiest_direction_less_the_perfect_crystal_eV": {"r²SCAN": -0.17, "PBEsol": -0.21, "RPBE": -0.15}, "agreement": "The methods agree on the sign. In r²SCAN, PBEsol and RPBE the migration barrier is lower along the boundary. They span 0.06 eV, or 29% of the largest.", "with_the_segregation_energy_counted": {"about": "That difference plus the segregation energy is the change in the activation energy of the flux that this defect carries, while it's dilute and in equilibrium with the perfect crystal. A strongly bound one soon fills its sites, and then gains less. Another defect may carry more.", "easiest_direction_less_the_perfect_crystal_eV": {"r²SCAN": -0.04, "PBEsol": -0.14, "RPBE": -0.05}, "agreement": "In PBEsol that flux has a lower activation energy along the boundary. In r²SCAN and RPBE the difference is within 0.05 eV of zero. They span 0.10 eV, or 71% of the largest."}, "log10_rates": {"about": "The common logarithm of (kT/h) exp(−E/kT), per second, with that migration barrier as E. The prefactor is assumed, and entropies and correlation are left out, so it may be off by a few powers of ten. It's for a defect that is already there.", "at_100_C": {"easiest direction": {"r²SCAN": -34.8, "PBEsol": -37.9, "RPBE": -29.8, "spread": 8.1}, "perfect crystal": {"r²SCAN": -37.1, "PBEsol": -40.7, "RPBE": -31.9, "spread": 8.8}}, "at_400_C": {"easiest direction": {"r²SCAN": -13.3, "PBEsol": -15.0, "RPBE": -10.5, "spread": 4.5}, "perfect crystal": {"r²SCAN": -14.6, "PBEsol": -16.6, "RPBE": -11.7, "spread": 4.9}}}}, "structures": {"of": "Si in place of Ti, with one Ti vacancy, at the boundary, relaxed in r²SCAN", "cell_A": [[8.9778, 0.0, 0.0], [4.4889, 7.775, 0.0], [0.0, 0.0, 24.6156]], "boundary_at_z_A": 12.31, "symbols": "N N N N N N N N N N N N N N N N N N Ti Ti Ti Ti Ti Ti Ti Ti Ti N N N N N N N N N N N N N N N N N N N N N N N N N N N N N N N N N N N N N N N N N N N N N N N N N N N N N N N N N N N N N N N N N N N N N N N N Ti Ti Ti Ti Ti Ti Ti Ti Ti Ti Ti Ti Ti Ti Ti Ti Ti Ti Ti Ti Ti Ti Ti Ti Ti Ti Ti Ti Ti Ti Ti Ti Ti Ti Ti Ti Ti Ti Ti Ti Ti Ti Ti Ti Ti Ti Ti Ti Ti Ti Ti Ti Ti Ti Ti Ti Ti Ti Ti Ti Ti Ti Ti Ti Ti Ti Ti Ti Ti Ti Ti Ti Ti Ti Ti Ti Ti Ti Ti Si", "lowest_form_A": [[0.75, 0.43, 1.29], [0.75, 0.43, 23.32], [2.24, 3.02, 1.29], [2.24, 3.02, 23.32], [3.74, 5.62, 1.29], [3.74, 5.62, 23.32], [3.74, 0.43, 1.29], [3.74, 0.43, 23.32], [5.24, 3.02, 1.29], [5.24, 3.02, 23.32], [6.73, 5.62, 1.29], [6.73, 5.62, 23.32], [6.73, 0.43, 1.29], [6.73, 0.43, 23.32], [8.23, 3.02, 1.29], [8.23, 3.02, 23.32], [9.73, 5.62, 1.29], [9.73, 5.62, 23.32], [3.74, 2.16, 0.0], [5.24, 4.75, 0.0], [6.73, 7.34, 0.0], [6.73, 2.16, 0.0], [8.23, 4.75, 0.0], [9.73, 7.34, 0.0], [9.73, 2.16, 0.0], [11.22, 4.75, 0.0], [12.72, 7.34, 0.0], [3.74, 2.16, 3.71], [2.24, 1.3, 6.17], [0.84, 0.49, 8.68], [3.62, 2.09, 10.91], [3.75, 2.16, 13.57], [0.75, 0.43, 15.99], [2.24, 1.3, 18.44], [3.74, 2.16, 20.9], [5.23, 4.76, 3.7], [3.73, 3.89, 6.17], [2.24, 2.91, 8.68], [5.23, 4.75, 11.01], [5.24, 4.75, 13.59], [2.24, 3.02, 15.99], [3.74, 3.89, 18.45], [5.24, 4.75, 20.91], [6.73, 7.34, 3.71], [5.23, 6.49, 6.17], [3.79, 5.58, 8.56], [6.73, 7.48, 10.91], [6.73, 7.33, 13.57], [3.74, 5.61, 15.99], [5.24, 6.48, 18.45], [6.73, 7.34, 20.9], [6.73, 2.15, 3.7], [5.23, 1.28, 6.17], [3.64, 0.49, 8.68], [6.73, 2.15, 11.01], [6.73, 2.16, 13.59], [3.74, 0.43, 15.99], [5.24, 1.3, 18.45], [6.73, 2.16, 20.91], [8.24, 4.76, 3.7], [6.73, 3.89, 6.13], [5.24, 3.02, 8.6], [8.23, 4.75, 11.01], [8.23, 4.75, 13.59], [5.23, 3.02, 15.99], [6.73, 3.89, 18.45], [8.23, 4.75, 20.91], [9.73, 7.34, 3.71], [8.24, 6.49, 6.17], [6.73, 5.61, 8.6], [9.68, 7.37, 11.03], [9.72, 7.34, 13.58], [6.73, 5.62, 15.99], [8.23, 6.48, 18.45], [9.73, 7.34, 20.9], [9.72, 2.16, 3.71], [8.23, 1.28, 6.17], [6.73, 0.49, 8.56], [9.85, 2.09, 10.91], [9.71, 2.16, 13.57], [6.73, 0.43, 15.99], [8.23, 1.3, 18.45], [9.73, 2.16, 20.9], [11.22, 4.76, 3.71], [9.74, 3.89, 6.17], [8.22, 3.02, 8.6], [11.22, 4.7, 11.03], [11.22, 4.75, 13.58], [8.23, 3.02, 15.99], [9.73, 3.89, 18.45], [11.22, 4.75, 20.9], [12.71, 7.34, 3.71], [11.22, 6.48, 6.18], [9.67, 5.58, 8.56], [12.76, 7.37, 11.03], [12.72, 7.34, 13.58], [9.72, 5.61, 15.99], [11.22, 6.48, 18.44], [12.72, 7.34, 20.9], [2.24, 1.3, 2.48], [0.75, 0.43, 4.95], [3.76, 2.17, 7.35], [0.77, 0.44, 12.32], [2.24, 1.29, 14.75], [3.74, 2.16, 17.24], [0.75, 0.43, 19.66], [2.24, 1.3, 22.12], [3.74, 3.88, 2.48], [2.24, 3.01, 4.95], [5.26, 4.74, 7.33], [3.7, 3.96, 9.84], [2.24, 3.0, 12.32], [3.75, 3.89, 14.75], [5.23, 4.75, 17.23], [2.24, 3.02, 19.66], [3.74, 3.89, 22.13], [5.24, 6.48, 2.48], [3.75, 5.61, 4.97], [6.73, 7.32, 7.35], [5.15, 6.48, 9.84], [3.72, 5.63, 12.24], [5.24, 6.47, 14.75], [6.73, 7.34, 17.24], [3.74, 5.61, 19.66], [5.24, 6.48, 22.13], [5.23, 1.3, 2.48], [3.74, 0.43, 4.95], [6.73, 2.19, 7.33], [5.28, 1.22, 9.84], [3.72, 0.44, 12.32], [5.24, 1.3, 14.75], [6.73, 2.15, 17.23], [3.74, 0.43, 19.66], [5.24, 1.3, 22.13], [6.73, 3.89, 2.48], [5.24, 3.02, 4.94], [8.2, 4.74, 7.33], [6.73, 3.89, 9.8], [5.25, 3.03, 12.3], [6.73, 3.88, 14.79], [8.23, 4.75, 17.23], [5.24, 3.02, 19.66], [6.73, 3.89, 22.13], [8.23, 6.48, 2.48], [6.73, 5.61, 4.94], [9.78, 7.31, 7.44], [8.32, 6.48, 9.84], [6.73, 5.6, 12.3], [8.23, 6.47, 14.75], [9.73, 7.34, 17.24], [6.73, 5.62, 19.66], [8.23, 6.48, 22.13], [8.23, 1.3, 2.48], [6.73, 0.44, 4.97], [9.71, 2.17, 7.36], [8.18, 1.22, 9.84], [6.73, 0.4, 12.25], [8.22, 1.3, 14.75], [9.72, 2.16, 17.24], [6.73, 0.43, 19.66], [8.23, 1.3, 22.13], [9.73, 3.88, 2.48], [8.22, 3.02, 4.94], [11.22, 4.81, 7.44], [9.77, 3.96, 9.84], [8.22, 3.03, 12.3], [9.72, 3.89, 14.75], [11.22, 4.75, 17.24], [8.23, 3.02, 19.66], [9.72, 3.89, 22.13], [11.22, 6.48, 2.48], [9.72, 5.61, 4.97], [12.67, 7.31, 7.44], [9.75, 5.63, 12.24], [11.22, 6.48, 14.78], [12.72, 7.34, 17.24], [9.72, 5.61, 19.66], [11.22, 6.48, 22.13], [2.24, 1.3, 9.85]], "top_of_the_easiest_route_A": [[0.75, 0.43, 1.29], [0.75, 0.43, 23.32], [2.24, 3.02, 1.29], [2.24, 3.02, 23.32], [3.74, 5.62, 1.29], [3.74, 5.62, 23.32], [3.74, 0.43, 1.29], [3.74, 0.43, 23.32], [5.24, 3.02, 1.29], [5.24, 3.02, 23.32], [6.73, 5.62, 1.29], [6.73, 5.62, 23.32], [6.73, 0.43, 1.29], [6.73, 0.43, 23.32], [8.23, 3.02, 1.29], [8.23, 3.02, 23.32], [9.73, 5.62, 1.29], [9.73, 5.62, 23.32], [3.74, 2.16, 0.0], [5.24, 4.75, 0.0], [6.73, 7.34, 0.0], [6.73, 2.16, 0.0], [8.23, 4.75, 0.0], [9.73, 7.34, 0.0], [9.73, 2.16, 0.0], [11.22, 4.75, 0.0], [12.72, 7.34, 0.0], [3.75, 2.16, 3.69], [2.23, 1.29, 6.13], [0.78, 0.45, 8.65], [3.59, 2.08, 11.34], [3.72, 2.15, 13.7], [0.73, 0.42, 16.02], [2.23, 1.29, 18.47], [3.74, 2.16, 20.92], [5.24, 4.76, 3.69], [3.74, 3.91, 6.12], [2.27, 2.86, 8.67], [5.22, 4.72, 11.03], [5.22, 4.74, 13.62], [2.22, 3.01, 16.03], [3.73, 3.88, 18.47], [5.23, 4.75, 20.92], [6.74, 7.34, 3.69], [5.26, 6.49, 6.14], [3.74, 5.67, 8.56], [6.67, 7.44, 10.94], [6.71, 7.33, 13.6], [3.72, 5.61, 16.02], [5.23, 6.47, 18.47], [6.73, 7.34, 20.92], [6.74, 2.16, 3.69], [5.26, 1.28, 6.12], [3.61, 0.54, 8.67], [6.7, 2.17, 11.04], [6.72, 2.15, 13.62], [3.72, 0.42, 16.03], [5.22, 1.29, 18.47], [6.73, 2.16, 20.92], [8.24, 4.76, 3.7], [6.75, 3.9, 6.15], [5.35, 3.09, 8.42], [8.2, 4.74, 11.02], [8.19, 4.73, 13.63], [5.22, 3.02, 16.03], [6.72, 3.88, 18.47], [8.22, 4.75, 20.92], [9.74, 7.34, 3.7], [8.25, 6.49, 6.17], [6.72, 5.62, 8.62], [9.7, 7.28, 11.07], [9.71, 7.33, 13.64], [6.72, 5.61, 16.02], [8.22, 6.47, 18.47], [9.72, 7.34, 20.92], [9.73, 2.17, 3.69], [8.25, 1.31, 6.14], [6.78, 0.4, 8.56], [9.78, 2.06, 10.94], [9.7, 2.14, 13.6], [6.72, 0.42, 16.02], [8.22, 1.29, 18.47], [9.72, 2.16, 20.92], [11.22, 4.76, 3.7], [9.74, 3.9, 6.17], [8.23, 3.01, 8.62], [11.15, 4.76, 11.07], [11.2, 4.75, 13.63], [8.21, 3.01, 16.02], [9.71, 3.88, 18.47], [11.22, 4.75, 20.92], [12.72, 7.35, 3.69], [11.23, 6.48, 6.17], [9.73, 5.62, 8.63], [12.68, 7.32, 11.02], [12.69, 7.33, 13.62], [9.71, 5.61, 16.02], [11.21, 6.47, 18.47], [12.71, 7.34, 20.92], [2.24, 1.3, 2.48], [0.77, 0.44, 4.95], [3.74, 2.16, 7.15], [0.69, 0.4, 12.35], [2.22, 1.28, 14.78], [3.72, 2.15, 17.27], [0.74, 0.43, 19.68], [2.24, 1.3, 22.14], [3.74, 3.89, 2.48], [2.24, 3.04, 4.92], [5.23, 4.79, 7.36], [2.2, 3.04, 12.38], [3.73, 3.88, 14.81], [5.22, 4.74, 17.26], [2.24, 3.02, 19.68], [3.74, 3.88, 22.14], [5.24, 6.48, 2.47], [3.75, 5.61, 4.94], [6.77, 7.33, 7.34], [5.15, 6.31, 9.85], [3.7, 5.57, 12.29], [5.22, 6.46, 14.79], [6.72, 7.34, 17.27], [3.73, 5.61, 19.68], [5.23, 6.48, 22.14], [5.24, 1.3, 2.48], [3.75, 0.42, 4.92], [6.76, 2.14, 7.36], [4.03, 2.33, 9.59], [3.73, 0.38, 12.38], [5.23, 1.29, 14.81], [6.72, 2.15, 17.26], [3.73, 0.43, 19.68], [5.23, 1.3, 22.14], [6.74, 3.89, 2.48], [5.27, 3.04, 4.92], [8.22, 4.75, 7.38], [6.69, 3.86, 9.87], [5.22, 3.02, 12.32], [6.71, 3.88, 14.8], [8.21, 4.74, 17.27], [5.23, 3.02, 19.68], [6.73, 3.89, 22.14], [8.24, 6.48, 2.48], [6.74, 5.63, 4.94], [9.79, 7.36, 7.41], [8.29, 6.5, 9.88], [6.72, 5.6, 12.35], [8.2, 6.47, 14.8], [9.72, 7.33, 17.27], [6.73, 5.61, 19.68], [8.23, 6.48, 22.14], [8.23, 1.3, 2.47], [6.73, 0.44, 4.94], [9.73, 2.2, 7.34], [8.04, 1.3, 9.85], [6.68, 0.42, 12.29], [8.21, 1.29, 14.8], [9.71, 2.15, 17.27], [6.73, 0.43, 19.68], [8.23, 1.3, 22.14], [9.73, 3.89, 2.48], [8.25, 3.02, 4.94], [11.26, 4.8, 7.41], [9.78, 3.93, 9.88], [8.21, 3.02, 12.35], [9.7, 3.87, 14.8], [11.21, 4.75, 17.27], [8.22, 3.02, 19.68], [9.72, 3.89, 22.14], [11.22, 6.48, 2.47], [9.72, 5.61, 4.97], [12.75, 7.36, 7.31], [11.2, 6.46, 9.87], [9.68, 5.59, 12.36], [11.21, 6.47, 14.79], [12.7, 7.33, 17.26], [9.72, 5.61, 19.68], [11.22, 6.48, 22.14], [1.91, 1.1, 9.85]]}, "run_times": ["search for forms and paths on the learned potential PET-MAD (179 atoms): 1,866 s on 16 vCPUs (AMD EPYC).", "r²SCAN relaxations of forms, paths and saddles in the DFT code, 12 runs (127 to 179 atoms): 320 to 1,916 s each on 8 vCPUs (AMD EPYC).", "search for forms and paths on the learned potential PET-MAD, 8 runs (127 to 179 atoms): 2 to 769 s each on 8 vCPUs (AMD EPYC, Intel Xeon).", "r²SCAN single point, with a search for lower electronic states, in the DFT code, 10 runs (127 to 180 atoms): 266 to 654 s each on 16 vCPUs (AMD EPYC).", "PBEsol stresses of the perfect crystal, for its lattice, in the DFT code (2 atoms): 5 s on 16 vCPUs (AMD EPYC).", "PBEsol single point, with a search for lower electronic states, in the DFT code, 5 runs (127 to 179 atoms): 20 to 27 s each on one H200.", "RPBE stresses of the perfect crystal, for its lattice, in the DFT code (2 atoms): 5 s on 16 vCPUs (AMD EPYC).", "RPBE single point, with a search for lower electronic states, in the DFT code, 5 runs (127 to 179 atoms): 18 to 31 s each on one H200.", "PBEsol single point, with a search for lower electronic states, in the DFT code, 2 runs (128 to 180 atoms): 151 to 348 s each on 16 vCPUs (AMD EPYC).", "RPBE single point, with a search for lower electronic states, in the DFT code, 2 runs (128 to 180 atoms): 141 to 411 s each on 16 vCPUs (AMD EPYC)."]}